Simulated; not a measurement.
{"formula": "La4Cu6MgS10", "space_group": "P-1", "property": "Bader charges", "method": {"name": "r²SCAN, with Bader's analysis of the density", "program": "our DFT code", "known_error": "In our tests on over 100 crystals, our DFT code's and VASP's mean charges of an element differed by 0.01 e in the median, and by about 0.3 e at most, in perchlorates, where our DFT code's match a calculation with all the electrons."}, "notes": ["Sites are numbered by element in the order of the structure's list, and are given only where an element's atoms differ by 0.05 e or more.", "A Bader charge is not an oxidation state: in a salt it's usually smaller, and in an alloy it also counts how the atoms share the space.", "Our own script averages the atoms' charges, and gives any maximum of the density on a bond between two like atoms of a non-metal or metalloid to those atoms.", "The remaining notes are on the crystal's structure and ground state.", "r²SCAN puts Cu's and Ag's filled d levels too high, so such a compound's gap is typically 0.6 to 1.1 eV too narrow, and can close."], "values": {"mean_charges_e": {"La": 1.89, "Cu": 0.46, "Mg": 1.7, "S": -1.2}, "charges_of_unlike_sites_e": {"S1": -1.22, "S2": -1.13, "S3": -1.21, "S4": -1.24, "S5": -1.22}, "mean_basin_volumes_Å3": {"La": 20.3, "Cu": 12.8, "Mg": 5.9, "S": 24.4}}, "structure": {"cell": {"a": 6.612, "b": 7.306, "c": 8.825, "alpha": 83.71, "beta": 74.27, "gamma": 90}, "sites": [["La", "2i", 0.2231, 0.4269, 0.672], ["La", "2i", 0.4409, 0.0902, 0.2529], ["Cu", "2i", 0.0577, 0.8399, 0.5503], ["Cu", "2i", 0.1666, 0.4044, 0.0735], ["Cu", "2i", 0.2795, 0.7014, 0.1556], ["Mg", "1a", 0, 0, 0], ["S", "2i", 0.0311, 0.9123, 0.2838], ["S", "2i", 0.18, 0.4067, 0.3317], ["S", "2i", 0.182, 0.6921, 0.919], ["S", "2i", 0.3697, 0.2049, 0.9259], ["S", "2i", 0.4104, 0.7707, 0.4996]], "relaxed_in": "r²SCAN", "starting_structure": "a guess, made by putting other elements into another crystal's structure, and relaxing or resizing it with learned potentials"}, "ground_state": {"method": "r²SCAN", "program": "our DFT code", "energy_above_hull_meV_per_atom": 5, "magnetic_order": "none"}, "run_times": {"this_property": ["Our DFT code, r²SCAN single point with Bader charges (21 atoms, 96 k-points): 31 s on 16 vCPUs (AMD EPYC)."]}}